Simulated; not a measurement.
{"material": "Pm-3m NbIr₃(110) on F-43m YNiSb(110)", "family": "metals on semiconductors and insulators", "design": {"substrate": "YNiSb", "film": "NbIr3", "fit": 1}, "method": "One abrupt interface between two stoichiometric slabs in vacuum, at 0 K, with the film strained to the substrate. Indices are on the axes of each space group's standard setting. Each crystal was relaxed beforehand in r²SCAN+rVV10 in VASP. The learned potential PET-MAD ranked its faces and endings, and with D3 chose the arrangement, and but for magnetic metals and some other magnets set the film's thinning and inner displacements and each slab's far face, which DFT holds as they are. r²SCAN+rVV10 in our DFT code (PAW, 480 eV, dipole correction) relaxed up to 6 Å on each side of the interface, and the same atoms of each slab alone, for up to three pairs of endings. The values are those of the pair with the highest work of separation less the cost of its two cuts, which is the potential's less what the bare slabs gain in DFT. Band edges are those of the unstrained bulk crystals in HSE06, plus any spin–orbit shift from r²SCAN in VASP, lined up by the atoms' potentials in each slab's middle, and followed to the interface along any field there.", "check_against_measurements": {"summary": "The barriers were compared with published measurements on 249 pairs, whatever face was measured and with a pair's two barriers related by its measured gap, and were 0.45 eV off for electrons and 0.53 for holes (root mean square), with the largest misses on wide gaps. Their differences between two substrates under one metal beat predicting none, though for electrons only narrowly without the gaps of over 5 eV, but those between two metals on one substrate didn't: they were 0.44 eV off against 0.38, though 70% of those measured at 0.2 eV or more had the right sign. The works were compared with those of 62 pairs, mostly from liquid drops on ceramics or glass and then raised by 28% (the median by which the solid metals' calculated surface energies exceed their liquids' measured surface tensions), and were 0.76 J/m² too high on average, most of all on nitrides, SiC and diamond, and their differences were worse than predicting none (1.04 against 0.54 J/m²). The dipole is unchecked. Where two metals' barriers were calculated to differ by 0.65 eV or more, the measured difference was typically a third of that, so a ranking of metals is the calculation's, and may not hold in real contacts. The 25 electron barriers that were calculated at 0.6 eV or less, with 1.5 eV or more for holes, were 0.5 eV too low on average. About a fifth of the library was added after this comparison: most of its magnets, ordered alloys and semimetals, every crystal of over 24 atoms, and those with Pr, Nd or a noble gas. Eleven electron barriers with those metals, seven of them Cr's, were then 0.77 eV off, or 0.43 without Cr on BN, which was 2.2 eV too low. Three more were stopped unfinished.", "properties": {"electron barrier": {"bar": "missed, with an error in a change of substrate of 0.63 eV, against a bar of 0.40 and 1.31 for predicting no change", "least_change_taken_as_resolved": "0.65 eV"}, "hole barrier": {"bar": "missed, with an error in a change of substrate of 0.80 eV, against a bar of 0.40 and 1.71 for predicting no change", "least_change_taken_as_resolved": "0.8 eV"}}, "failed": {"a barrier's change between two metals on one substrate": "an error of 0.44 eV, against a bar of 0.40 and 0.38 for predicting no change", "work of separation": "an error in a change of 1.04 J/m², against a bar of 0.45 and 0.54 for predicting no change"}}, "known_limit": "Against measurements of liquid metals on crystals with a gap, this method's works of separation did worse than predicting no change. They are those of ideal, clean faces, and can be many times the measured ones, above all on diamond, SiC and nitrides. Our DFT code often warns that a k-mesh, which is shifted off Γ, lacks the crystal's symmetry. For 107 bulk crystals with that warning, the HSE06 gaps were within 0.1 eV of VASP's. Its effect on the slabs is untested.", "warnings": ["Nothing tests how far the two crystals would react in time, or whether this interface could be grown. Other faces, endings or oxygen contents can give very different values."], "substrate": {"formula": "YNiSb", "space_group": "F-43m", "lattice_lengths_A": [6.312, 6.312, 6.312], "face": "(110)", "cells_in_the_ending": 1, "outer_planes_before_relaxing": "YNiSb, YNiSb at 2.2 Å", "on_the_relaxed_bare_face": "each element's outermost atom lies at a depth of 0.0 Å for Sb, 0.1 Å for Y and 0.3 Å for Ni", "hse06_gap_eV": 0.4, "r2scan_rvv10_gap_without_spin_orbit_coupling_eV": 0.4, "spin_orbit_coupling_included": true, "bare_ionisation_energy_eV": 3.8, "bare_electron_affinity_eV": 3.4}, "film": {"formula": "NbIr3", "space_group": "Pm-3m", "lattice_lengths_A": [3.888, 3.888, 3.888], "face": "(110)", "cells_in_the_ending": 1, "outer_planes_before_relaxing": "Ir₂, NbIr at 1.4 Å, Ir₂ at 2.7 Å", "on_the_relaxed_bare_face": "each element's outermost atom lies at a depth of 0.0 Å for Ir and 1.2 Å for Nb", "note": "The lattice lengths are the unstrained crystal's, and the bare levels the strained film's.", "bare_work_function_eV": 4.62}, "fit": "4 cells of NbIr₃(110) on 3 of YNiSb(110), with [001] along [1-1-2], in 84.5 Å² and 170 atoms; the film is strained by −0.6% and −0.6% in the plane and +0.5% along its normal", "values": {"electron_barrier_eV": 0.21, "hole_barrier_eV": 0.2, "work_of_separation_J_per_m2": 3.49, "shortest_distance_across_A": 2.45, "interface_dipole_eV": 1.01}, "standard_errors": {}, "definitions": {"electron_barrier_eV": "The substrate's conduction edge less the Fermi level.", "hole_barrier_eV": "The Fermi level less the substrate's valence edge.", "work_of_separation_J_per_m2": "The energy to part the interface into two relaxed slabs, with the film still strained.", "shortest_distance_across_A": "The shortest distance between an atom of the substrate and one of the film.", "interface_dipole_eV": "How far joining raises the film's levels against the substrate's, from where a common vacuum level puts them."}, "search": ["the learned potential PET-MAD, with D3's dispersion, relaxed 32 placings of 2 pairs of endings, and has a work of separation of 3.51 J/m² for this one", "YNiSb ends, before relaxing and in one cell of its face, in YNiSb, YNiSb at 2.2 Å", "NbIr₃ ends, before relaxing and in one cell of its face, in Ir₂, NbIr at 1.4 Å, Ir₂ at 2.7 Å"], "other_endings": ["in the same DFT with NbIr₃ ending in NbIr, Ir₂ at 1.4 Å, NbIr at 2.7 Å, which ranks 0.69 J/m² behind: electron barrier 0.25 eV, hole barrier 0.15 eV, dipole +0.27 eV and work of separation 2.79 J/m², with a bare work function of 3.93 eV for NbIr₃ and Nb–Ni nearest across (its joined cell's furthest atom, of Ni, moved 2.16 Å; less sure, for a rearranged joined cell)"], "bonding": "shortest distance across 2.45 Å (Ir–Ni, the film's atom first); contacts within 1.17 times their covalent radii and 0.7 Å of both atoms' shortest: Ir–Ni 7.1 per nm² at 2.45–2.80 Å, Ir–Sb 7.1 per nm² at 2.59–3.03 Å, Ir–Y 11.8 per nm² at 2.67–3.28 Å", "structure": {"cell_A": [[4.463, 6.312, 0.0], [-8.927, 6.312, 0.0], [0.0, 0.0, 48.0]], "symbols": "Y Ni Sb Y Ni Sb Y Ni Sb Y Ni Sb Y Ni Sb Y Ni Sb Y Ni Sb Y Ni Sb Y Ni Sb Y Ni Sb Y Ni Sb Y Ni Sb Y Ni Sb Y Ni Sb Y Ni Sb Y Ni Sb Y Ni Sb Y Ni Sb Y Ni Sb Y Ni Sb Y Ni Sb Y Ni Sb Y Ni Sb Y Ni Sb Y Ni Sb Y Ni Sb Y Ni Sb Y Ni Sb Y Ni Sb Y Ni Sb Nb Ir Ir Ir Nb Ir Ir Ir Nb Ir Ir Ir Nb Ir Ir Ir Nb Ir Ir Ir Nb Ir Ir Ir Nb Ir Ir Ir Nb Ir Ir Ir Nb Ir Ir Ir Nb Ir Ir Ir Nb Ir Ir Ir Nb Ir Ir Ir Nb Ir Ir Ir Nb Ir Ir Ir Nb Ir Ir Ir Nb Ir Ir Ir Nb Ir Ir Ir Nb Ir Ir Ir Nb Ir Ir Ir Nb Ir Ir Ir", "substrate_atoms": 90, "positions_from_the_learned_potential_A": [[-2.23, 9.51, 6.83], [-4.47, 7.82, 7.02], [-2.23, 6.38, 6.77], [-4.46, 6.31, 9.08], [-2.23, 11.02, 9.07], [-4.47, 9.48, 9.05], [-2.23, 9.47, 11.3], [-4.46, 7.89, 11.3], [-2.23, 6.31, 11.3], [-4.46, 6.31, 13.53], [-6.69, 4.73, 13.53], [-4.46, 9.47, 13.53], [-2.23, 9.47, 15.77], [-4.46, 7.89, 15.77], [-2.23, 6.31, 15.77], [-4.46, 6.31, 18.0], [-6.69, 4.73, 18.0], [-4.46, 9.47, 18.0], [-2.23, 9.47, 20.23], [-4.46, 7.89, 20.23], [-2.23, 6.31, 20.23], [-4.46, 6.31, 22.44], [-2.25, 11.04, 22.46], [-4.45, 9.49, 22.44], [-2.25, 9.45, 24.76], [-4.46, 7.94, 24.59], [-2.22, 6.32, 24.63], [-4.55, 6.31, 26.72], [-1.98, 10.75, 27.04], [-4.71, 9.47, 27.11], [2.23, 3.2, 6.83], [-0.0, 1.51, 7.02], [-6.69, 6.38, 6.77], [-4.46, 12.62, 9.08], [2.23, 4.71, 9.07], [-0.0, 3.17, 9.05], [2.23, 3.16, 11.3], [0.0, 1.58, 11.3], [-6.69, 6.31, 11.3], [0.0, 0.0, 13.53], [2.23, 4.73, 13.53], [0.0, 3.16, 13.53], [-6.69, 9.47, 15.77], [0.0, 1.58, 15.77], [-6.69, 6.31, 15.77], [0.0, 0.0, 18.0], [2.23, 4.73, 18.0], [0.0, 3.16, 18.0], [2.23, 3.16, 20.23], [0.0, 1.58, 20.23], [-6.69, 6.31, 20.23], [4.42, 6.31, 22.47], [2.24, 4.73, 22.47], [0.03, 3.15, 22.44], [-6.66, 9.51, 24.7], [0.01, 1.57, 24.72], [-6.74, 6.31, 24.61], [-8.3, 6.69, 27.28], [2.1, 4.79, 27.08], [-0.05, 3.37, 26.73], [-2.23, 3.2, 6.83], [-0.0, 7.82, 7.02], [2.23, 6.38, 6.77], [0.0, 6.31, 9.08], [-2.23, 4.71, 9.07], [-4.47, 3.17, 9.05], [-2.23, 3.16, 11.3], [0.0, 7.89, 11.3], [2.23, 6.31, 11.3], [0.0, 6.31, 13.53], [-2.23, 4.73, 13.53], [-4.46, 3.16, 13.53], [-2.23, 3.16, 15.77], [-0.0, 7.89, 15.77], [2.23, 6.31, 15.77], [0.0, 6.31, 18.0], [-2.23, 4.73, 18.0], [-4.46, 3.16, 18.0], [-2.23, 3.16, 20.23], [-0.0, 7.89, 20.23], [2.23, 6.31, 20.23], [0.04, 6.3, 22.47], [-2.22, 4.76, 22.41], [-0.04, 9.46, 22.45], [-2.22, 3.13, 24.55], [-0.0, 7.86, 24.68], [2.26, 6.33, 24.87], [-0.28, 6.47, 27.13], [-2.3, 4.78, 26.78], [-4.21, 3.13, 26.78], [1.12, 5.26, 41.23], [-1.11, 6.84, 41.22], [3.34, 6.05, 40.05], [1.12, 7.62, 40.05], [-1.11, 6.84, 38.6], [1.12, 5.26, 38.63], [1.12, 7.63, 37.22], [3.35, 6.05, 37.22], [1.12, 5.26, 35.85], [-1.11, 6.84, 35.85], [3.35, 6.05, 34.46], [1.12, 7.63, 34.46], [-1.11, 6.85, 33.06], [1.12, 5.26, 33.08], [1.13, 7.63, 31.73], [3.36, 6.05, 31.75], [1.06, 5.27, 30.25], [-1.08, 6.86, 30.32], [3.21, 6.0, 29.04], [1.19, 7.74, 29.02], [-3.35, 8.42, 41.23], [-5.57, 9.99, 41.22], [-1.12, 9.21, 40.05], [-3.34, 10.78, 40.05], [-5.58, 10.0, 38.6], [-3.34, 8.42, 38.63], [-3.34, 10.78, 37.22], [-1.12, 9.21, 37.22], [-3.34, 8.42, 35.85], [-5.58, 10.0, 35.85], [-1.11, 9.21, 34.46], [-3.34, 10.79, 34.46], [-5.57, 9.99, 33.06], [-3.35, 8.42, 33.08], [-3.33, 10.8, 31.73], [-1.13, 9.2, 31.71], [-3.37, 8.38, 30.26], [-5.58, 9.99, 30.41], [-1.15, 9.25, 28.99], [-3.39, 10.76, 29.04], [-1.11, 2.1, 41.23], [-3.34, 3.68, 41.22], [1.11, 2.9, 40.05], [-1.11, 4.47, 40.05], [-3.35, 3.68, 38.6], [-1.11, 2.1, 38.63], [-1.11, 4.47, 37.22], [1.11, 2.9, 37.22], [-1.11, 2.11, 35.85], [-3.34, 3.68, 35.85], [1.12, 2.9, 34.46], [-1.11, 4.47, 34.46], [-3.36, 3.68, 33.06], [-1.11, 2.11, 33.08], [-1.12, 4.47, 31.72], [1.11, 2.89, 31.72], [-1.04, 2.07, 30.27], [-3.37, 3.7, 30.39], [1.2, 2.9, 28.98], [-1.15, 4.39, 29.01], [-5.58, 5.26, 41.23], [-7.81, 6.84, 41.22], [-3.35, 6.05, 40.05], [-5.57, 7.62, 40.05], [-7.81, 6.84, 38.6], [-5.58, 5.26, 38.63], [-5.57, 7.63, 37.22], [-3.35, 6.05, 37.22], [-5.58, 5.26, 35.85], [-7.81, 6.84, 35.85], [-3.34, 6.05, 34.46], [-5.58, 7.63, 34.46], [-7.81, 6.84, 33.07], [-5.57, 5.26, 33.08], [-5.59, 7.61, 31.73], [-3.34, 6.07, 31.75], [-5.55, 5.3, 30.2], [-7.8, 6.83, 30.31], [-3.23, 6.0, 29.04], [-5.58, 7.67, 28.97]], "relaxed_positions_A": [[-2.23, 9.51, 6.83], [-4.47, 7.82, 7.02], [-2.23, 6.38, 6.77], [-4.46, 6.31, 9.08], [-2.23, 11.02, 9.07], [-4.47, 9.48, 9.05], [-2.23, 9.47, 11.3], [-4.46, 7.89, 11.3], [-2.23, 6.31, 11.3], [-4.46, 6.31, 13.53], [-6.69, 4.73, 13.53], [-4.46, 9.47, 13.53], [-2.23, 9.47, 15.77], [-4.46, 7.89, 15.77], [-2.23, 6.31, 15.77], [-4.46, 6.31, 18.0], [-6.69, 4.73, 18.0], [-4.46, 9.47, 18.0], [-2.23, 9.47, 20.23], [-4.46, 7.89, 20.23], [-2.23, 6.31, 20.23], [-4.47, 6.31, 22.43], [-2.26, 11.04, 22.48], [-4.46, 9.48, 22.45], [-2.28, 9.46, 24.78], [-4.48, 7.92, 24.57], [-2.23, 6.31, 24.61], [-4.51, 6.35, 26.74], [-1.97, 10.83, 27.03], [-4.77, 9.5, 27.17], [2.23, 3.2, 6.83], [-0.0, 1.51, 7.02], [-6.69, 6.38, 6.77], [-4.46, 12.62, 9.08], [2.23, 4.71, 9.07], [-0.0, 3.17, 9.05], [2.23, 3.16, 11.3], [0.0, 1.58, 11.3], [-6.69, 6.31, 11.3], [0.0, 0.0, 13.53], [2.23, 4.73, 13.53], [0.0, 3.16, 13.53], [-6.69, 9.47, 15.77], [0.0, 1.58, 15.77], [-6.69, 6.31, 15.77], [0.0, 0.0, 18.0], [2.23, 4.73, 18.0], [0.0, 3.16, 18.0], [2.23, 3.16, 20.23], [0.0, 1.58, 20.23], [-6.69, 6.31, 20.23], [4.41, 6.32, 22.49], [2.24, 4.73, 22.48], [0.03, 3.15, 22.44], [-6.67, 9.52, 24.72], [0.02, 1.59, 24.73], [-6.73, 6.32, 24.62], [-8.24, 6.75, 27.32], [2.04, 4.88, 27.16], [-0.07, 3.41, 26.74], [-2.23, 3.2, 6.83], [-0.0, 7.82, 7.02], [2.23, 6.38, 6.77], [0.0, 6.31, 9.08], [-2.23, 4.71, 9.07], [-4.47, 3.17, 9.05], [-2.23, 3.16, 11.3], [0.0, 7.89, 11.3], [2.23, 6.31, 11.3], [0.0, 6.31, 13.53], [-2.23, 4.73, 13.53], [-4.46, 3.16, 13.53], [-2.23, 3.16, 15.77], [0.0, 7.89, 15.77], [2.23, 6.31, 15.77], [0.0, 6.31, 18.0], [-2.23, 4.73, 18.0], [-4.46, 3.16, 18.0], [-2.23, 3.16, 20.23], [0.0, 7.89, 20.23], [2.23, 6.31, 20.23], [0.04, 6.31, 22.47], [-2.22, 4.75, 22.41], [-0.04, 9.46, 22.45], [-2.22, 3.12, 24.54], [-0.01, 7.88, 24.68], [2.23, 6.34, 24.9], [-0.4, 6.55, 27.16], [-2.31, 4.75, 26.79], [-4.23, 3.16, 26.78], [1.14, 5.24, 41.24], [-1.09, 6.82, 41.22], [3.36, 6.04, 40.06], [1.14, 7.61, 40.05], [-1.09, 6.83, 38.6], [1.14, 5.24, 38.63], [1.14, 7.61, 37.23], [3.37, 6.04, 37.23], [1.14, 5.25, 35.85], [-1.09, 6.83, 35.85], [3.37, 6.04, 34.46], [1.14, 7.61, 34.47], [-1.09, 6.83, 33.04], [1.14, 5.24, 33.1], [1.14, 7.61, 31.75], [3.38, 6.04, 31.76], [1.09, 5.25, 30.29], [-1.06, 6.86, 30.32], [3.26, 6.0, 29.06], [1.24, 7.68, 29.0], [-3.32, 8.4, 41.24], [-5.55, 9.98, 41.22], [-1.1, 9.2, 40.06], [-3.32, 10.76, 40.05], [-5.56, 9.98, 38.6], [-3.32, 8.4, 38.63], [-3.32, 10.77, 37.23], [-1.1, 9.19, 37.23], [-3.32, 8.4, 35.85], [-5.55, 9.98, 35.85], [-1.09, 9.19, 34.46], [-3.32, 10.77, 34.47], [-5.55, 9.98, 33.05], [-3.32, 8.41, 33.09], [-3.31, 10.78, 31.73], [-1.1, 9.2, 31.71], [-3.34, 8.35, 30.26], [-5.56, 9.98, 30.41], [-1.14, 9.23, 28.96], [-3.38, 10.76, 29.04], [-1.09, 2.09, 41.24], [-3.32, 3.66, 41.22], [1.13, 2.88, 40.06], [-1.09, 4.45, 40.05], [-3.33, 3.67, 38.6], [-1.09, 2.09, 38.63], [-1.09, 4.46, 37.23], [1.14, 2.88, 37.23], [-1.09, 2.09, 35.85], [-3.32, 3.67, 35.85], [1.14, 2.88, 34.46], [-1.09, 4.46, 34.47], [-3.33, 3.67, 33.05], [-1.09, 2.09, 33.1], [-1.09, 4.45, 31.74], [1.13, 2.87, 31.73], [-1.03, 2.07, 30.26], [-3.34, 3.67, 30.37], [1.22, 2.91, 28.97], [-1.11, 4.42, 29.02], [-5.56, 5.24, 41.24], [-7.78, 6.82, 41.22], [-3.33, 6.04, 40.06], [-5.55, 7.61, 40.05], [-7.79, 6.83, 38.6], [-5.56, 5.24, 38.63], [-5.55, 7.61, 37.23], [-3.33, 6.04, 37.23], [-5.55, 5.25, 35.85], [-7.79, 6.83, 35.85], [-3.32, 6.04, 34.46], [-5.56, 7.61, 34.47], [-7.79, 6.82, 33.06], [-5.55, 5.24, 33.09], [-5.55, 7.6, 31.74], [-3.33, 6.04, 31.75], [-5.53, 5.26, 30.22], [-7.78, 6.82, 30.33], [-3.19, 5.96, 29.03], [-5.57, 7.65, 29.0]], "largest_force_eV_per_A": 0.038}, "run_times": ["structure search with the learned potential PET-MAD and D3 (170 atoms): 302 s on 16 vCPUs (AMD EPYC).", "r²SCAN+rVV10 potentials and edges of a bulk crystal in our DFT code (3 atoms): 7 s on 16 vCPUs (Intel Xeon).", "HSE06 band edges of a bulk crystal in our DFT code (3 atoms): 7 s on 16 vCPUs (AMD EPYC).", "r²SCAN+rVV10 relaxation of a slab in our DFT code, 5 runs (80 to 170 atoms): 92 to 533 s each on 16 vCPUs (AMD EPYC).", "r²SCAN+rVV10 single point of a slab in our DFT code, 2 runs (170 atoms): 297 to 334 s each on 60 vCPUs (AMD EPYC).", "r²SCAN+rVV10 single point of a slab in our DFT code, 3 runs (80 to 90 atoms): 83 to 162 s each on 16 vCPUs (AMD EPYC)."]}